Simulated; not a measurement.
{"material": "F-43m AlP(110) on R-3m RbYS₂(0001)", "family": "junctions of semiconductors and insulators", "design": {"substrate": "RbYS2", "film": "AlP", "fit": 1}, "method": "One abrupt interface between two stoichiometric slabs in vacuum, at 0 K, with the film strained to the substrate. Indices are on the axes of each space group's standard setting. Each crystal was relaxed beforehand in r²SCAN+rVV10 in VASP. The learned potential PET-MAD ranked its faces and endings, and with D3 chose the arrangement, and but for magnetic metals and some other magnets set the film's thinning and inner displacements and each slab's far face, which DFT holds as they are. r²SCAN+rVV10 in our DFT code (PAW, 480 eV, dipole correction) relaxed up to 6 Å on each side of the interface, and the same atoms of each slab alone, for up to three pairs of endings. The values are those of the pair with the highest work of separation less the cost of its two cuts, which is the potential's less what the bare slabs gain in DFT. Band edges are those of the unstrained bulk crystals in HSE06, plus any spin–orbit shift from r²SCAN in VASP, lined up by the atoms' potentials in each slab's middle, and followed to the interface along any field there.", "check_against_measurements": {"summary": "The valence offsets were compared with published measurements on 103 pairs, whatever face was measured, and the conduction offsets on 40, many of them derived from measured gaps. They were 0.91 and 0.93 eV off (root mean square). Half of the valence offsets were within 0.38 eV, but 19 missed by over 1 eV, and the worst by 3.9 eV. Sorted afterwards, those with a face that is said to be made neutral by a partly filled plane, or with a warning of a field, did no better than predicting no change, and those with a gap of over 6 eV were about 1.2 eV off. The work and the dipole are unchecked. About a fifth of the library was added after this comparison: most of its magnets, ordered alloys and semimetals, every crystal of over 24 atoms, and those with Pr, Nd or a noble gas.", "properties": {"valence offset": {"bar": "missed, with a mean error in a change of 0.92 eV, against a bar of 0.35 and 1.76 for predicting no change", "least_change_taken_as_resolved": "0.95 eV"}, "conduction offset": {"bar": "missed, with a mean error in a change of 0.70 eV, against a bar of 0.35 and 1.42 for predicting no change", "least_change_taken_as_resolved": "0.95 eV"}}}, "known_limit": "Our DFT code often warns that a k-mesh, which is shifted off Γ, lacks the crystal's symmetry. For 107 bulk crystals with that warning, the HSE06 gaps were within 0.1 eV of VASP's. Its effect on the slabs is untested.", "warnings": ["Nothing tests how far the two crystals would react in time, or whether this interface could be grown. Other faces, endings or oxygen contents can give very different values."], "caution": "Some of these results are doubtful; see the notes after them.", "substrate": {"formula": "RbYS2", "space_group": "R-3m", "lattice_lengths_A": [4.047, 4.047, 22.85], "face": "(0001)", "cells_in_the_ending": 2, "outer_planes_before_relaxing": "Rb, S₂ at 2.3 Å", "on_the_relaxed_bare_face": "each element's outermost atom lies at a depth of 0.0 Å for Rb, 2.0 Å for S and 3.5 Å for Y", "hse06_gap_eV": 3.22, "r2scan_rvv10_gap_without_spin_orbit_coupling_eV": 2.65, "spin_orbit_coupling_included": true, "bare_ionisation_energy_eV": 2.21, "bare_electron_affinity_eV": -1.01}, "film": {"formula": "AlP", "space_group": "F-43m", "lattice_lengths_A": [5.464, 5.464, 5.464], "face": "(110)", "cells_in_the_ending": 1, "outer_planes_before_relaxing": "AlP, AlP at 1.9 Å", "on_the_relaxed_bare_face": "each element's outermost atom lies at a depth of 0.0 Å for P and 0.6 Å for Al", "note": "The lattice lengths are the unstrained crystal's, and the bare levels the strained film's.", "hse06_gap_eV": 2.27, "r2scan_rvv10_gap_without_spin_orbit_coupling_eV": 1.86, "spin_orbit_coupling_included": false, "bare_ionisation_energy_eV": 6.31, "bare_electron_affinity_eV": 4.04}, "fit": "4 cells of AlP(110) on 6 of RbYS₂(0001), with [1-10] along [11-20], in 85.1 Å² and 152 atoms; the film is strained by +4.8% and −3.8% in the plane and +0.7% along its normal", "values": {"valence_offset_eV": -1.65, "conduction_offset_eV": -2.61, "work_of_separation_J_per_m2": 0.24, "shortest_distance_across_A": 3.69, "interface_dipole_eV": 2.44, "alignment": "staggered (type II), with the lower conduction edge in AlP and the higher valence edge in RbYS₂"}, "standard_errors": {}, "definitions": {"valence_offset_eV": "The film's valence edge less the substrate's.", "conduction_offset_eV": "The film's conduction edge less the substrate's.", "work_of_separation_J_per_m2": "The energy to part the interface into two relaxed slabs, with the film still strained.", "shortest_distance_across_A": "The shortest distance between an atom of the substrate and one of the film.", "interface_dipole_eV": "How far joining raises the film's levels against the substrate's, from where a common vacuum level puts them."}, "search": ["the learned potential PET-MAD, with D3's dispersion, relaxed 32 placings, and has a work of separation of 0.39 J/m² for this one", "RbYS₂(0001) is made neutral by a partly filled outer plane, and ends, before relaxing and in 2 cells of its face, in Rb, S₂ at 2.3 Å", "AlP ends, before relaxing and in one cell of its face, in AlP, AlP at 1.9 Å"], "other_endings": [], "bonding": "shortest distance across 3.69 Å (P–Rb, the film's atom first); contacts within 1.17 times their covalent radii and 0.7 Å of both atoms' shortest: P–Rb 4.7 per nm² at 3.69–3.71 Å, Al–Rb 2.3 per nm² at 3.72–3.93 Å", "structure": {"cell_A": [[-2.024, 3.505, 0.0], [-18.214, -10.516, 0.0], [0.0, 0.0, 57.6]], "symbols": "Rb S S Y Y S S Rb Rb S S Y Y S S Rb Rb S S Y Y S S Rb Rb S S Y Y S S Rb Rb S S Y Y S S Rb Rb S S Y Y S S Rb Rb S S Y Y S S Rb Rb S S Y Y S S Rb Rb S S Y Y S S Rb Al P Al P Al P Al P Al P Al P Al P Al P Al P Al P Al P Al P Al P Al P Al P Al P Al P Al P Al P Al P Al P Al P Al P Al P Al P Al P Al P Al P Al P Al P Al P Al P Al P Al P Al P Al P Al P Al P Al P Al P", "substrate_atoms": 72, "positions_from_the_learned_potential_A": [[-4.07, -0.02, 7.25], [-6.07, -1.16, 9.33], [-2.04, -1.17, 9.3], [-2.01, 1.17, 10.76], [-4.07, -2.35, 10.8], [-4.04, 0.01, 12.27], [-0.02, -0.01, 12.27], [-2.02, -1.17, 14.58], [-6.07, -1.17, 14.58], [-4.05, -2.34, 16.91], [-2.02, 1.17, 16.91], [-0.0, 0.0, 18.38], [-4.05, 0.0, 18.38], [-2.02, -1.17, 19.86], [-6.07, -1.17, 19.86], [-2.02, 1.17, 22.19], [-4.05, -2.34, 22.19], [-4.06, -0.0, 24.41], [-18.18, -10.49, 24.46], [-6.1, -1.18, 25.95], [-2.0, -1.16, 25.93], [-2.05, 1.16, 27.39], [-4.06, -2.33, 27.36], [-4.14, -0.05, 29.5], [-10.15, -3.52, 7.25], [-12.14, -4.67, 9.33], [-8.11, -4.68, 9.3], [-8.08, -2.33, 10.76], [-10.14, -5.85, 10.8], [-10.11, -3.5, 12.27], [-6.09, -3.51, 12.27], [-8.1, -4.67, 14.58], [-12.14, -4.67, 14.58], [-10.12, -5.84, 16.91], [-8.1, -2.34, 16.91], [-6.07, -3.51, 18.38], [-10.12, -3.51, 18.38], [-8.1, -4.67, 19.86], [-12.14, -4.67, 19.86], [-8.1, -2.34, 22.19], [-10.12, -5.84, 22.19], [-10.14, -3.51, 24.42], [-6.07, -3.5, 24.41], [-12.16, -4.69, 25.98], [-10.11, -1.16, 25.93], [-8.1, -2.34, 27.36], [-10.11, -5.83, 27.39], [-10.09, -3.49, 29.54], [-16.22, -7.03, 7.25], [-18.21, -8.17, 9.33], [-14.18, -8.18, 9.3], [-14.15, -5.84, 10.76], [-16.21, -9.36, 10.8], [-16.18, -7.0, 12.27], [-12.16, -7.02, 12.27], [-14.17, -8.18, 14.58], [-18.21, -8.18, 14.58], [-16.19, -9.35, 16.91], [-14.17, -5.84, 16.91], [-12.14, -7.01, 18.38], [-16.19, -7.01, 18.38], [-14.17, -8.18, 19.86], [-18.21, -8.18, 19.86], [-14.17, -5.84, 22.19], [-16.19, -9.35, 22.19], [-16.21, -7.02, 24.45], [-12.13, -7.0, 24.43], [-18.23, -8.19, 26.04], [-14.15, -8.17, 25.95], [-14.16, -5.84, 27.38], [-16.16, -9.32, 27.46], [-16.08, -6.93, 29.63], [-11.67, -2.08, 49.77], [-11.56, -4.36, 50.35], [-12.59, -4.96, 48.31], [-10.16, -1.22, 48.22], [-11.34, -1.9, 46.27], [-11.45, -4.3, 46.31], [-12.59, -4.95, 44.35], [-10.16, -1.22, 44.35], [-11.32, -1.89, 42.4], [-11.42, -4.28, 42.4], [-12.59, -4.95, 40.46], [-10.16, -1.22, 40.46], [-11.32, -1.89, 38.51], [-11.42, -4.28, 38.51], [-12.61, -4.97, 36.61], [-10.18, -1.23, 36.53], [-11.35, -1.91, 34.56], [-11.45, -4.31, 34.61], [-13.01, -5.2, 33.13], [-10.27, -1.28, 32.51], [-7.12, 0.54, 49.77], [-7.01, -1.73, 50.35], [-8.03, -2.33, 48.31], [-5.61, 1.41, 48.22], [-6.79, 0.73, 46.27], [-6.89, -1.67, 46.31], [-8.04, -2.33, 44.35], [-5.61, 1.41, 44.35], [-6.77, 0.74, 42.4], [-6.87, -1.65, 42.4], [-8.04, -2.33, 40.46], [-5.61, 1.41, 40.46], [-6.77, 0.74, 38.51], [-6.87, -1.65, 38.51], [-8.05, -2.34, 36.61], [-5.62, 1.41, 36.54], [-6.76, 0.74, 34.57], [-6.86, -1.65, 34.65], [-8.38, -2.52, 33.15], [-5.67, 1.37, 32.53], [-2.56, 3.17, 49.77], [-2.45, 0.9, 50.35], [-3.48, 0.3, 48.31], [-19.27, -6.48, 48.22], [-2.23, 3.36, 46.27], [-2.34, 0.96, 46.31], [-3.48, 0.3, 44.35], [-19.27, -6.47, 44.35], [-2.22, 3.37, 42.4], [-2.32, 0.98, 42.4], [-3.48, 0.3, 40.46], [-19.27, -6.47, 40.46], [-2.22, 3.37, 38.51], [-2.32, 0.98, 38.51], [-3.49, 0.3, 36.62], [-19.27, -6.48, 36.56], [-2.18, 3.39, 34.57], [-2.27, 1.0, 34.7], [-3.8, 0.12, 33.23], [-19.4, -6.55, 32.48], [-16.22, -4.71, 49.77], [-16.11, -6.99, 50.35], [-17.14, -7.59, 48.31], [-14.71, -3.85, 48.22], [-15.89, -4.53, 46.27], [-16.0, -6.93, 46.31], [-17.14, -7.58, 44.35], [-14.71, -3.84, 44.35], [-15.88, -4.52, 42.4], [-15.98, -6.91, 42.4], [-17.14, -7.58, 40.46], [-14.71, -3.84, 40.46], [-15.88, -4.52, 38.51], [-15.98, -6.91, 38.51], [-17.16, -7.59, 36.62], [-14.73, -3.86, 36.54], [-15.9, -4.54, 34.57], [-15.99, -6.92, 34.65], [-17.54, -7.82, 33.19], [-14.89, -3.95, 32.47]], "relaxed_positions_A": [[-4.07, -0.02, 7.25], [-6.07, -1.16, 9.33], [-2.04, -1.17, 9.3], [-2.01, 1.17, 10.76], [-4.07, -2.35, 10.8], [-4.04, 0.01, 12.27], [-0.02, -0.01, 12.27], [-2.02, -1.17, 14.58], [-6.07, -1.17, 14.58], [-4.05, -2.34, 16.91], [-2.02, 1.17, 16.91], [0.0, 0.0, 18.38], [-4.05, 0.0, 18.38], [-2.02, -1.17, 19.86], [-6.07, -1.17, 19.86], [-2.02, 1.17, 22.19], [-4.05, -2.34, 22.19], [-4.06, -0.0, 24.49], [-18.18, -10.5, 24.53], [-6.1, -1.18, 25.99], [-2.01, -1.16, 25.97], [-2.05, 1.15, 27.44], [-4.05, -2.34, 27.41], [-4.11, -0.04, 29.52], [-10.15, -3.52, 7.25], [-12.14, -4.67, 9.33], [-8.11, -4.68, 9.3], [-8.08, -2.33, 10.76], [-10.14, -5.85, 10.8], [-10.11, -3.5, 12.27], [-6.09, -3.51, 12.27], [-8.1, -4.67, 14.58], [-12.14, -4.67, 14.58], [-10.12, -5.84, 16.91], [-8.1, -2.34, 16.91], [-6.07, -3.51, 18.38], [-10.12, -3.51, 18.38], [-8.1, -4.67, 19.86], [-12.14, -4.67, 19.86], [-8.1, -2.34, 22.19], [-10.12, -5.84, 22.19], [-10.13, -3.51, 24.5], [-6.07, -3.51, 24.49], [-12.16, -4.68, 26.02], [-10.11, -1.16, 25.98], [-8.11, -2.34, 27.43], [-10.12, -5.84, 27.46], [-10.12, -3.51, 29.57], [-16.22, -7.03, 7.25], [-18.21, -8.17, 9.33], [-14.18, -8.18, 9.3], [-14.15, -5.84, 10.76], [-16.21, -9.36, 10.8], [-16.18, -7.0, 12.27], [-12.16, -7.02, 12.27], [-14.17, -8.18, 14.58], [-18.21, -8.18, 14.58], [-16.19, -9.35, 16.91], [-14.17, -5.84, 16.91], [-12.14, -7.01, 18.38], [-16.19, -7.01, 18.38], [-14.17, -8.18, 19.86], [-18.21, -8.18, 19.86], [-14.17, -5.84, 22.19], [-16.19, -9.35, 22.19], [-16.2, -7.02, 24.52], [-12.13, -7.01, 24.51], [-18.22, -8.18, 26.07], [-14.15, -8.17, 26.0], [-14.17, -5.84, 27.45], [-16.16, -9.33, 27.51], [-16.09, -6.95, 29.63], [-11.68, -2.09, 49.79], [-11.56, -4.36, 50.36], [-12.59, -4.96, 48.33], [-10.16, -1.22, 48.24], [-11.34, -1.9, 46.29], [-11.45, -4.3, 46.33], [-12.59, -4.96, 44.37], [-10.16, -1.22, 44.37], [-11.33, -1.89, 42.42], [-11.43, -4.29, 42.42], [-12.59, -4.96, 40.48], [-10.16, -1.22, 40.48], [-11.33, -1.89, 38.53], [-11.43, -4.29, 38.53], [-12.61, -4.97, 36.6], [-10.2, -1.24, 36.55], [-11.34, -1.9, 34.55], [-11.45, -4.3, 34.61], [-12.99, -5.19, 33.09], [-10.27, -1.28, 32.51], [-7.12, 0.54, 49.79], [-7.01, -1.73, 50.36], [-8.04, -2.33, 48.33], [-5.61, 1.4, 48.24], [-6.79, 0.73, 46.29], [-6.9, -1.67, 46.33], [-8.04, -2.33, 44.37], [-5.61, 1.41, 44.37], [-6.78, 0.74, 42.42], [-6.87, -1.66, 42.42], [-8.04, -2.33, 40.48], [-5.61, 1.41, 40.48], [-6.78, 0.74, 38.53], [-6.87, -1.66, 38.53], [-8.06, -2.34, 36.6], [-5.63, 1.4, 36.57], [-6.75, 0.75, 34.56], [-6.86, -1.65, 34.66], [-8.36, -2.51, 33.12], [-5.69, 1.37, 32.54], [-2.57, 3.17, 49.79], [-2.46, 0.9, 50.36], [-3.48, 0.3, 48.33], [-19.27, -6.48, 48.24], [-2.24, 3.36, 46.29], [-2.34, 0.96, 46.33], [-3.49, 0.3, 44.37], [-19.27, -6.48, 44.37], [-2.22, 3.37, 42.42], [-2.32, 0.97, 42.42], [-3.49, 0.3, 40.48], [-19.27, -6.48, 40.48], [-2.22, 3.37, 38.53], [-2.32, 0.97, 38.53], [-3.5, 0.29, 36.61], [-19.28, -6.48, 36.57], [-2.18, 3.39, 34.56], [-2.28, 1.0, 34.7], [-3.81, 0.11, 33.22], [-19.4, -6.55, 32.49], [-16.23, -4.72, 49.79], [-16.12, -6.99, 50.36], [-17.14, -7.59, 48.33], [-14.72, -3.85, 48.24], [-15.9, -4.53, 46.29], [-16.0, -6.93, 46.33], [-17.15, -7.59, 44.37], [-14.72, -3.85, 44.37], [-15.88, -4.52, 42.42], [-15.98, -6.92, 42.42], [-17.15, -7.59, 40.48], [-14.72, -3.85, 40.48], [-15.88, -4.52, 38.53], [-15.98, -6.92, 38.53], [-17.16, -7.59, 36.61], [-14.74, -3.86, 36.56], [-15.88, -4.52, 34.56], [-15.98, -6.92, 34.66], [-17.54, -7.82, 33.18], [-14.89, -3.95, 32.48]], "largest_force_eV_per_A": 0.014}, "notes_on_the_results": {"warnings": ["RbYS₂'s bare levels, and so the dipole, are those of its partly filled plane, and may be far from a real surface's. So may the line-up, where the crystals hardly bond.", "The joined cell has next to no gap in r²SCAN, so the offsets depend on how the states there are filled."]}, "run_times": ["structure search with the learned potential PET-MAD and D3 (152 atoms): 249 s on 16 vCPUs (AMD EPYC).", "r²SCAN+rVV10 potentials and edges of a bulk crystal in our DFT code, 2 runs (2 to 4 atoms): 6 to 12 s each on 16 vCPUs (AMD EPYC, Intel Xeon).", "HSE06 band edges of a bulk crystal in our DFT code, 2 runs (2 to 4 atoms): 4 to 7 s each on 16 vCPUs (AMD EPYC).", "r²SCAN+rVV10 relaxation of a slab in our DFT code, 3 runs (72 to 152 atoms): 36 to 782 s each on 16 vCPUs (Intel Xeon).", "r²SCAN+rVV10 single point of a slab in our DFT code, 3 runs (72 to 152 atoms): 51 to 276 s each on 16 vCPUs (Intel Xeon)."]}